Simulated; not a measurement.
{"material": "Im-3m Ta(100) on Fm-3m PbTe(100)", "family": "metals on semiconductors and insulators", "design": {"substrate": "PbTe", "film": "Ta", "fit": 1}, "method": "One abrupt interface between two stoichiometric slabs in vacuum, at 0 K, with the film strained to the substrate. Indices are on the axes of each space group's standard setting. Each crystal was relaxed beforehand in r²SCAN+rVV10 in VASP. The learned potential PET-MAD ranked its faces and endings, and with D3 chose the arrangement, and but for magnetic metals and some other magnets set the film's thinning and inner displacements and each slab's far face, which DFT holds as they are. r²SCAN+rVV10 in our DFT code (PAW, 480 eV, dipole correction) relaxed up to 6 Å on each side of the interface, and the same atoms of each slab alone, for up to three pairs of endings. The values are those of the pair with the highest work of separation less the cost of its two cuts, which is the potential's less what the bare slabs gain in DFT. Band edges are those of the unstrained bulk crystals in HSE06, plus any spin–orbit shift, lined up by the atoms' potentials in each slab's middle, and followed to the interface along any field there. The spin–orbit shifts of PbTe are HSE06's own, on that build. They're how far the whole zone's edges move, against the mean potential, when the coupling is turned on.", "check_against_measurements": {"summary": "The barriers were compared with published measurements on 249 pairs, whatever face was measured and with a pair's two barriers related by its measured gap, and were 0.45 eV off for electrons and 0.53 for holes (root mean square), with the largest misses on wide gaps. Their differences between two substrates under one metal beat predicting none, though for electrons only narrowly without the gaps of over 5 eV, but those between two metals on one substrate didn't: they were 0.44 eV off against 0.38, though 70% of those measured at 0.2 eV or more had the right sign. The works were compared with those of 62 pairs, mostly from liquid drops on ceramics or glass and then raised by 28% (the median by which the solid metals' calculated surface energies exceed their liquids' measured surface tensions), and were 0.76 J/m² too high on average, most of all on nitrides, SiC and diamond, and their differences were worse than predicting none (1.04 against 0.54 J/m²). The dipole is unchecked. Where two metals' barriers were calculated to differ by 0.65 eV or more, the measured difference was typically a third of that, so a ranking of metals is the calculation's, and may not hold in real contacts. The 25 electron barriers that were calculated at 0.6 eV or less, with 1.5 eV or more for holes, were 0.5 eV too low on average. About a fifth of the library was added after this comparison: most of its magnets, ordered alloys and semimetals, every crystal of over 24 atoms, and those with Pr, Nd or a noble gas. Eleven electron barriers with those metals, seven of them Cr's, were then 0.77 eV off, or 0.43 without Cr on BN, which was 2.2 eV too low. Three more were stopped unfinished.", "properties": {"electron barrier": {"bar": "missed, with an error in a change of substrate of 0.63 eV, against a bar of 0.40 and 1.31 for predicting no change", "least_change_taken_as_resolved": "0.65 eV"}, "hole barrier": {"bar": "missed, with an error in a change of substrate of 0.80 eV, against a bar of 0.40 and 1.71 for predicting no change", "least_change_taken_as_resolved": "0.8 eV"}}, "failed": {"a barrier's change between two metals on one substrate": "an error of 0.44 eV, against a bar of 0.40 and 0.38 for predicting no change", "work of separation": "an error in a change of 1.04 J/m², against a bar of 0.45 and 0.54 for predicting no change"}}, "known_limit": "Against measurements of liquid metals on crystals with a gap, this method's works of separation did worse than predicting no change. They are those of ideal, clean faces, and can be many times the measured ones, above all on diamond, SiC and nitrides. Our DFT code often warns that a k-mesh, which is shifted off Γ, lacks the crystal's symmetry. For 107 bulk crystals with that warning, the HSE06 gaps were within 0.1 eV of VASP's. Its effect on the slabs is untested.", "warnings": ["Nothing tests how far the two crystals would react in time, or whether this interface could be grown. Other faces, endings or oxygen contents can give very different values."], "caution": "Some of these results are doubtful; see the notes after them.", "substrate": {"formula": "PbTe", "space_group": "Fm-3m", "lattice_lengths_A": [6.508, 6.508, 6.508], "face": "(100)", "cells_in_the_ending": 1, "outer_planes_before_relaxing": "PbTe, PbTe at 3.3 Å", "on_the_relaxed_bare_face": "each element's outermost atom lies at a depth of 0.0 Å for Te and 0.2 Å for Pb", "hse06_gap_eV": 0.2, "r2scan_rvv10_gap_without_spin_orbit_coupling_eV": 1.03, "spin_orbit_coupling_included": true, "bare_ionisation_energy_eV": 4.72, "bare_electron_affinity_eV": 4.52}, "film": {"formula": "Ta", "space_group": "Im-3m", "lattice_lengths_A": [3.294, 3.294, 3.294], "face": "(100)", "cells_in_the_ending": 1, "outer_planes_before_relaxing": "Ta, Ta at 1.6 Å", "note": "The lattice lengths are the unstrained crystal's, and the bare levels the strained film's.", "bare_work_function_eV": 4.06}, "fit": "2 cells of Ta(100) on 1 of PbTe(100), with [011] along [011], in 21.2 Å² and 28 atoms; the film is strained by −1.2% and −1.2% in the plane and +1.9% along its normal", "values": {"electron_barrier_eV": null, "hole_barrier_eV": null, "work_of_separation_J_per_m2": 2.3, "shortest_distance_across_A": 2.89, "interface_dipole_eV": null}, "standard_errors": {"electron_barrier_eV": null, "hole_barrier_eV": null, "interface_dipole_eV": null}, "definitions": {"electron_barrier_eV": "The substrate's conduction edge less the Fermi level.", "hole_barrier_eV": "The Fermi level less the substrate's valence edge.", "work_of_separation_J_per_m2": "The energy to part the interface into two relaxed slabs, with the film still strained.", "shortest_distance_across_A": "The shortest distance between an atom of the substrate and one of the film.", "interface_dipole_eV": "How far joining raises the film's levels against the substrate's, from where a common vacuum level puts them.", "standard_errors": "Rough allowances for tied endings, a field in a slab, charge in r²SCAN's bands or a semimetal's gap on the k-mesh. They aren't statistical, and leave out the method's own error."}, "search": ["the learned potential PET-MAD, with D3's dispersion, relaxed 32 placings, and has a work of separation of 2.40 J/m² for this one", "PbTe ends, before relaxing and in one cell of its face, in PbTe, PbTe at 3.3 Å"], "other_endings": [], "bonding": "shortest distance across 2.89 Å (Ta–Te, the film's atom first); contacts within 1.17 times their covalent radii and 0.7 Å of both atoms' shortest: Ta–Te 23.6 per nm² at 2.89–3.43 Å, Ta–Pb 18.9 per nm² at 3.16–3.22 Å", "structure": {"cell_A": [[4.602, 0.0, 0.0], [0.0, 4.602, 0.0], [0.0, 0.0, 44.8]], "symbols": "Pb Te Pb Te Pb Te Pb Te Pb Te Pb Te Pb Te Ta Ta Ta Ta Ta Ta Ta Ta Ta Ta Ta Ta Ta Ta", "substrate_atoms": 14, "positions_from_the_learned_potential_A": [[4.6, 0.01, 6.93], [2.3, 2.3, 6.78], [2.3, 2.3, 9.9], [4.6, 4.6, 10.0], [0.0, 0.0, 13.29], [2.3, 2.3, 13.29], [2.3, 2.3, 16.55], [0.0, 0.0, 16.55], [0.0, 0.0, 19.8], [2.3, 2.3, 19.8], [2.3, 2.19, 22.99], [4.6, 0.02, 22.94], [2.3, 0.86, 26.09], [4.59, 3.15, 26.56], [4.59, 0.88, 38.02], [4.59, 3.18, 36.55], [4.6, 0.89, 34.86], [4.6, 3.19, 33.16], [4.6, 0.88, 31.49], [4.6, 3.18, 29.85], [4.6, 0.87, 28.26], [2.29, 3.19, 38.02], [2.29, 0.88, 36.55], [2.3, 3.19, 34.86], [2.3, 0.89, 33.16], [2.3, 3.19, 31.49], [2.3, 0.89, 29.79], [2.29, 3.21, 28.25]], "relaxed_positions_A": [[4.6, 0.01, 6.93], [2.3, 2.3, 6.78], [2.3, 2.3, 9.9], [4.6, 4.6, 10.0], [0.0, 0.0, 13.29], [2.3, 2.3, 13.29], [2.3, 2.3, 16.55], [0.0, 0.0, 16.55], [0.0, 0.0, 19.8], [2.3, 2.3, 19.8], [2.3, 2.32, 22.9], [4.6, 0.07, 22.92], [2.3, 0.8, 26.11], [4.6, 3.05, 26.52], [4.59, 0.83, 38.13], [4.59, 3.13, 36.65], [4.59, 0.83, 34.97], [4.59, 3.13, 33.27], [4.6, 0.83, 31.56], [4.6, 3.12, 29.94], [4.6, 0.8, 28.32], [2.29, 3.13, 38.13], [2.29, 0.83, 36.65], [2.29, 3.13, 34.97], [2.29, 0.83, 33.27], [2.3, 3.13, 31.56], [2.3, 0.83, 29.91], [2.3, 3.15, 28.32]], "largest_force_eV_per_A": 0.065}, "notes_on_the_results": {"warnings": ["Spin–orbit coupling may close or invert PbTe's gap, so its edges may be out by a few tenths of an eV.", "The joined cell has rearranged, moving an atom of Pb in PbTe by 2.4 Å, and another search could end elsewhere.", "The comparison with measurements had no search of the whole zone, and took every spin–orbit shift from r²SCAN, so it doesn't test how the edges of PbTe are found here."], "why_null": "Values of electron_barrier_eV, hole_barrier_eV and interface_dipole_eV that aren't known to be sound are left out."}, "run_times": ["structure search with the learned potential PET-MAD and D3 (28 atoms): 65 s on 16 vCPUs (AMD EPYC).", "r²SCAN+rVV10 potentials and edges of a bulk crystal in our DFT code (2 atoms): 8 s on 16 vCPUs (Intel Xeon).", "HSE06 band edges of a bulk crystal in our DFT code (2 atoms): 7 s on 16 vCPUs (AMD EPYC).", "r²SCAN+rVV10 relaxation of a slab in our DFT code, 3 runs (14 to 28 atoms): 20 to 59 s each on 16 vCPUs (AMD EPYC).", "r²SCAN+rVV10 single point of a slab in our DFT code, 3 runs (14 to 28 atoms): 10 to 51 s each on 16 vCPUs (AMD EPYC).", "HSE06 band edges of PbTe, at listed points and over the zone, in our DFT code (2 atoms): 8 s on 16 vCPUs (AMD EPYC).", "HSE06 band edges of PbTe over the zone, without and with spin–orbit coupling, each started from r²SCAN, in our DFT code (2 atoms): 23 s on 16 vCPUs (Intel Xeon)."]}